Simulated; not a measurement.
{"subject": "a clean grain boundary", "material": "HfN (rock salt)", "boundary": "Σ83 (735)[11-2] symmetric tilt boundary", "method": "Plane-wave PAW DFT in our DFT code, at 0 K, without vibrations or spin–orbit coupling. The cell is a periodic bicrystal of 96 atoms, with two equivalent boundaries about 13 Å apart. r²SCAN relaxed its atoms (to 0.01 eV/Å, from a shaken start in place of the program's test for saddles) and its third vector, with the other two held at r²SCAN's bulk lattice. The boundary's energy is the bicrystal's excess over the perfect crystal, on the same k-points in the plane. The work of separation is the energy to part one boundary into two faces in the same repeat, so it has no plastic work and no larger reconstruction. The faces are as the cut leaves them, and may keep part of the boundary. They may also be rough, or rebuild within that repeat as they relax. r²SCAN relaxed the faces on a coarser mesh, and their energy is on the bicrystal's. The values in PBEsol and RPBE are single points on r²SCAN's structures, scaled evenly to each method's own bulk volume. The bicrystal's mesh has 70 k-points, a Gaussian smearing of 0.15 eV is extrapolated to none, and the smooth cutoff's middle is 510 eV in r²SCAN, 480 eV in PBEsol and 480 eV in RPBE. The search for lower electronic states was on for these energies.", "search": "Potentials only proposed the structures. 1,143 trials, many with annealing, varied the grains' slide and the boundary's number of atoms, in repeats of up to 2 coincidence cells, at the crystal's own composition. Most ran on the learned potential NEP89, and the learned potential PET-MAD ranked the best. The first two searches, which were independent, ended on the same energy. r²SCAN relaxed 4 candidates, and this is the lowest that ended soundly, or the simplest within 0.003 J/m² plus 0.7% of it. The cut is the weaker in r²SCAN of the two weakest that the potential found in 734 trials, in the boundary's own repeat and a larger one. It tried flat and wavy cuts, and others from annealing which side each atom goes to, on a fitted count of broken bonds.", "lab_check": "Our energies of conducting compounds' boundaries have no lab check, as we found no usable measurement.", "our_tests": "These are of samples from all our crystals. Of 62 boundaries searched again, about three times as long and from other seeds, 4 fell by 3 to 5% in energy and no other by over 1%. In 30, grains 1.7 times as thick changed the energy by 1.3% on average (at most 6.5%), and the excess volume by 0.03 Å (10% of its mean). Relaxing 13 again, with no symmetry and the program's own tolerances and test for saddles, left 12 within 0.5%, while one grain of the other transformed. On six, VASP's r²SCAN was within 3% of our DFT code's in the work of separation, and in the energy within 4%, or 0.003 J/m² for a twin of 0.02.", "doubts": ["Its work of separation is an upper bound, as a larger repeat or a further search may find a weaker cut."], "geometry": {"relation": "The upper grain is the lower one turned by 180° about the boundary's normal.", "disorientation_deg": 42.7, "lower_grain's_directions": {"x": "[11-2]", "y": "[-11 19 4]"}, "r²SCAN_lattice_constants_A": [4.525, 4.525, 4.525], "in_series": ["symmetric tilt about [11-2], at 143.8° (the tilt angle, which is 0° on (1-10))"]}, "boundary_energy_J_m2": {"r²SCAN": 1.989, "PBEsol": 2.419, "RPBE": 1.755}, "work_of_separation_J_m2": {"r²SCAN": 3.02, "PBEsol": 3.26, "RPBE": 2.31}, "agreement": "The methods agree on the sign of the boundary's energy, and span 33% of r²SCAN's value. The methods agree on the sign of the work of separation, and span 31% of r²SCAN's value.", "r²SCAN_plain_faces": {"about": "r²SCAN relaxed the perfect crystal's slab, 14 Å thick or more and in its smallest repeat, at the flat cut on this plane that the potential found weakest. Where the grains' planes differ, it's the mean of their two slabs. The work to those faces is the work of that cleaving less the boundary's energy.", "work_of_cleaving_the_perfect_crystal_J_m2": 4.96, "work_of_separation_to_those_faces_J_m2": 2.97}, "r²SCAN_form": {"about": "A bond joins unlike atoms within 2.83 Å, so any between like atoms go uncounted. An atom is disturbed if its nearest shells, of twelve or more atoms, lie, as a root mean square, over a tenth of the shortest bond from their places in either grain. A hole's radius is the distance from its middle to the nearest nucleus. Counts are for one boundary.", "excess_volume_A3_per_A2": 0.83, "repeat_in_coincidence_cells": 1, "repeat's_area_A2": 46.6, "the_boundary's_plane_is": "no mirror or glide plane", "disturbed_atoms_per_nm2": 55.7, "net_bonds_missing_per_nm2": 19.3, "bonds_cut_in_separation_per_nm2": 25.7, "shortest_distances_A": {"bicrystal": {"Hf–Hf": 2.96, "Hf–N": 2.06, "N–N": 2.68}, "bulk": {"Hf–Hf": 3.2, "Hf–N": 2.26, "N–N": 3.2}}, "roomiest_hole's_radius_A": {"bicrystal": 2.55, "bulk": 1.96}}, "r²SCAN_sites": {"about": "The 12 most disturbed of the boundary's unlike sites, and then the bulk's.", "columns": ["element", "height_over_the_boundary_A", "in_each_repeat", "bonds", "shortest_bond_A", "mean_bond_A", "voronoi_volume_A3", "bader_charge_e"], "rows": [["N", 0.29, 1, 4, 2.06, 2.12, 13.2, -1.79], ["Hf", 0.3, 1, 4, 2.18, 2.24, 16.3, 1.25], ["N", 0.35, 1, 5, 2.25, 2.28, 14.8, -1.92], ["Hf", 0.22, 1, 6, 2.21, 2.4, 13.8, 1.89], ["Hf", -1.17, 1, 5, 2.06, 2.19, 13.2, 2.0], ["N", -1.04, 1, 5, 2.12, 2.22, 12.7, -1.85], ["N", 1.63, 1, 5, 2.12, 2.21, 12.6, -1.86], ["Hf", -1.38, 1, 5, 2.26, 2.33, 15.3, 1.65], ["N", -1.39, 1, 5, 2.2, 2.24, 13.2, -1.9], ["Hf", 1.16, 1, 5, 2.06, 2.23, 13.8, 2.07], ["Hf", 1.77, 1, 5, 2.14, 2.21, 14.1, 1.91], ["N", 1.95, 1, 6, 2.23, 2.29, 11.9, -1.98], ["Hf", "bulk", null, 6, 2.26, 2.26, 11.6, 2.02], ["N", "bulk", null, 6, 2.26, 2.26, 11.6, -2.02]]}, "r²SCAN_other_forms": [{"repeat_in_coincidence_cells": 1, "boundary_energy_J_m2": 2.065, "excess_volume_A3_per_A2": 0.68}, {"repeat_in_coincidence_cells": 1, "boundary_energy_J_m2": 2.087, "excess_volume_A3_per_A2": 0.64}], "r²SCAN_structure": {"about": "The relaxed bicrystal, in Cartesian Å. One boundary lies at z = 12.75, and the other at about 0.", "cell": [[5.542, 0.0, 0.0], [-0.924, 8.416, 0.0], [0.0, 0.0, 25.505]], "atoms": ["Hf 4.00 5.94 0.22", "N 3.23 3.87 0.29", "Hf 1.22 7.18 0.30", "N 0.30 2.26 0.35", "Hf 1.38 4.08 1.16", "N -0.55 7.44 1.63", "Hf 4.14 2.62 1.77", "N 2.26 5.99 1.95", "Hf 1.26 1.03 2.12", "N 5.04 4.43 2.55", "Hf 3.19 7.88 2.70", "N 2.22 2.96 2.88", "Hf 0.38 6.35 3.20", "N 5.03 1.39 3.45", "Hf 3.16 4.86 3.68", "N 1.31 8.28 3.96", "Hf 0.44 3.28 4.21", "N 4.09 6.77 4.43", "Hf 3.17 1.82 4.65", "N 1.33 5.25 4.95", "Hf 0.40 0.29 5.16", "N 4.11 3.72 5.45", "Hf 2.25 7.18 5.71", "N 1.35 2.20 5.95", "Hf -0.52 5.65 6.18", "N 4.10 0.69 6.42", "Hf 2.25 4.13 6.69", "N 0.39 7.59 6.93", "Hf 5.04 2.59 7.18", "N 3.15 6.05 7.43", "Hf 2.25 1.08 7.65", "N 0.41 4.52 7.93", "Hf 4.08 7.95 8.21", "N 3.20 2.98 8.41", "Hf 1.30 6.45 8.67", "N 0.42 1.47 8.95", "Hf 4.05 4.96 9.18", "N 2.27 8.37 9.40", "Hf 1.41 3.37 9.72", "N -0.55 6.84 9.94", "Hf 4.11 1.95 10.21", "N 2.21 5.38 10.34", "Hf 1.29 0.32 10.65", "N 5.11 3.78 10.77", "N 2.26 2.18 11.36", "Hf 3.24 7.14 11.37", "Hf 0.33 5.54 11.58", "N 5.06 0.79 11.72", "Hf 0.62 2.48 12.97", "N 1.38 4.55 13.05", "Hf 3.39 1.23 13.06", "N 4.31 6.16 13.11", "Hf 3.24 4.34 13.92", "N 5.17 0.98 14.38", "Hf 0.48 5.80 14.53", "N 2.36 2.42 14.71", "Hf 3.36 7.39 14.87", "N -0.42 3.99 15.30", "Hf 1.43 0.53 15.45", "N 2.40 5.45 15.63", "Hf 4.24 2.07 15.95", "N -0.41 7.03 16.20", "Hf 1.45 3.55 16.43", "N 3.31 0.13 16.71", "Hf 4.18 5.14 16.96", "N 0.53 1.64 17.19", "Hf 1.45 6.60 17.41", "N 3.29 3.17 17.70", "Hf 4.22 8.12 17.91", "N 0.51 4.69 18.20", "Hf 2.37 1.24 18.46", "N 3.26 6.22 18.71", "Hf 5.14 2.76 18.93", "N 0.52 7.73 19.17", "Hf 2.37 4.28 19.44", "N 4.23 0.82 19.68", "Hf -0.42 5.82 19.94", "N 1.47 2.36 20.18", "Hf 2.36 7.33 20.40", "N 4.21 3.89 20.68", "Hf 0.54 0.46 20.97", "N 1.42 5.43 21.16", "Hf 3.32 1.97 21.42", "N 4.20 6.94 21.70", "Hf 0.57 3.46 21.94", "N 2.35 0.05 22.15", "Hf 3.21 5.04 22.47", "N 5.17 1.58 22.69", "Hf 0.50 6.47 22.96", "N 2.41 3.04 23.09", "Hf 3.32 8.09 23.40", "N -0.49 4.64 23.52", "N 2.36 6.23 24.12", "Hf 1.38 1.28 24.13", "Hf 4.29 2.87 24.34", "N -0.44 7.62 24.47"]}, "notes_on_the_results": {"doubts": ["In r²SCAN, PBEsol and RPBE the cleaved cell is spin-polarised."]}, "run_times": ["search for the boundary's low forms, on the learned potential NEP89 (in LAMMPS) and the learned potential PET-MAD, 2 runs: 607 to 1,049 s each on 16 vCPUs (AMD EPYC).", "r²SCAN relaxation of the bulk, in our DFT code (2 atoms): 20 s on 16 vCPUs (AMD EPYC).", "r²SCAN relaxation of one form of the boundary, with single points of it and of the perfect crystal, in our DFT code, 3 runs (96 to 100 atoms): 813 to 4,481 s each on 16 vCPUs (AMD EPYC, Intel Xeon).", "r²SCAN relaxation of one form of the boundary, with single points of it and of the perfect crystal, in our DFT code (196 atoms): 1,499 s on 32 vCPUs (Intel Xeon).", "r²SCAN single points of the bicrystal and the perfect crystal, in our DFT code (96 atoms): 2,957 s on 16 vCPUs (Intel Xeon).", "search for the weakest cut, on the learned potential PET-MAD, 2 runs (96 to 192 atoms): 113 to 148 s each on 16 vCPUs (AMD EPYC).", "r²SCAN relaxation and single point of the cleaved cell, in our DFT code, 5 runs (58 to 96 atoms): 111 to 338 s each on one H100.", "search for the weakest cut, by annealing on broken bonds and then on the learned potential PET-MAD, 2 runs (96 to 192 atoms): 269 to 392 s each on 16 vCPUs (AMD EPYC, Intel Xeon).", "PBEsol relaxation of the bulk, in our DFT code (2 atoms): 17 s on 16 vCPUs (AMD EPYC).", "PBEsol single points of the bicrystal and the perfect crystal, in our DFT code (96 atoms): 29 s on one H100.", "PBEsol single point of the cleaved cell, in our DFT code (96 atoms): 74 s on one H100.", "RPBE relaxation of the bulk, in our DFT code (2 atoms): 18 s on 16 vCPUs (AMD EPYC).", "RPBE single points of the bicrystal and the perfect crystal, in our DFT code (96 atoms): 43 s on one H100.", "RPBE single point of the cleaved cell, in our DFT code (96 atoms): 56 s on one H100.", "r²SCAN single points of the bicrystal and the perfect crystal, in our DFT code, 2 runs (96 to 100 atoms): 52 to 64 s each on one H100.", "search for the perfect crystal's weakest flat cut, on the learned potential PET-MAD (58 atoms): 40 s on 8 vCPUs (AMD EPYC)."]}